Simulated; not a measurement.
{"material": "R-3m TlBiS₂(01-12) on Fd-3m Ge(100)", "family": "junctions of semiconductors and insulators", "design": {"substrate": "Ge", "film": "TlBiS2", "fit": 1}, "method": "One abrupt interface between two stoichiometric slabs in vacuum, at 0 K, with the film strained to the substrate. Indices are on the axes of each space group's standard setting. Each crystal was relaxed beforehand in r²SCAN+rVV10 in VASP. The learned potential PET-MAD ranked its faces and endings, and with D3 chose the arrangement, and but for magnetic metals and some other magnets set the film's thinning and inner displacements and each slab's far face, which DFT holds as they are. r²SCAN+rVV10 in our DFT code (PAW, 480 eV, dipole correction) relaxed up to 6 Å on each side of the interface, and the same atoms of each slab alone, for up to three pairs of endings. The values are those of the pair with the highest work of separation less the cost of its two cuts, which is the potential's less what the bare slabs gain in DFT. A further search with PET-MAD and D3 then tried the film's other turns and mirror images, with the endings that had ranked first. The best placing of each was relaxed in the same way. They're ranked against single points of the first search's leading pair on that build. Another orientation is ranked by its joined cell's energy, as far as that holds with and without the change in the bare film's. A lead of under 0.05 J/m² counts as a tie, or under 0.2 where a cell has rearranged. Band edges are those of the unstrained bulk crystals in HSE06, plus any spin–orbit shift, lined up by the atoms' potentials in each slab's middle, and followed to the interface along any field there. The spin–orbit shifts of TlBiS₂ are HSE06's own, on that build. They're how far the whole zone's edges move, against the mean potential, when the coupling is turned on. The spin–orbit shifts of Ge are from r²SCAN in VASP.", "check_against_measurements": {"summary": "The valence offsets were compared with published measurements on 103 pairs, whatever face was measured, and the conduction offsets on 40, many of them derived from measured gaps. They were 0.91 and 0.93 eV off (root mean square). Half of the valence offsets were within 0.38 eV, but 19 missed by over 1 eV, and the worst by 3.9 eV. Sorted afterwards, those with a face that is said to be made neutral by a partly filled plane, or with a warning of a field, did no better than predicting no change, and those with a gap of over 6 eV were about 1.2 eV off. The work and the dipole are unchecked. About a fifth of the library was added after this comparison: most of its magnets, ordered alloys and semimetals, every crystal of over 24 atoms, and those with Pr, Nd or a noble gas.", "properties": {"valence offset": {"bar": "missed, with a mean error in a change of 0.92 eV, against a bar of 0.35 and 1.76 for predicting no change", "least_change_taken_as_resolved": "0.95 eV"}, "conduction offset": {"bar": "missed, with a mean error in a change of 0.70 eV, against a bar of 0.35 and 1.42 for predicting no change", "least_change_taken_as_resolved": "0.95 eV"}}}, "known_limit": "Our DFT code often warns that a k-mesh, which is shifted off Γ, lacks the crystal's symmetry. For 107 bulk crystals with that warning, the HSE06 gaps were within 0.1 eV of VASP's. Its effect on the slabs is untested.", "warnings": ["Nothing tests how far the two crystals would react in time, or whether this interface could be grown. Other faces, endings or oxygen contents can give very different values."], "caution": "Some of these results are doubtful; see the notes after them.", "substrate": {"formula": "Ge", "space_group": "Fd-3m", "lattice_lengths_A": [5.658, 5.658, 5.658], "face": "(100)", "cells_in_the_ending": 1, "outer_planes_before_relaxing": "Ge, Ge at 1.4 Å, Ge at 2.8 Å", "hse06_gap_eV": 0.67, "r2scan_rvv10_gap_without_spin_orbit_coupling_eV": 0.44, "spin_orbit_coupling_included": true, "bare_ionisation_energy_eV": null, "bare_electron_affinity_eV": null}, "film": {"formula": "TlBiS2", "space_group": "R-3m", "lattice_lengths_A": [4.101, 4.101, 22.053], "face": "(01-12)", "cells_in_the_ending": 1, "outer_planes_before_relaxing": "S, TlBi at 1.6 Å (the cut goes through a plane of S₂, and leaves it partly filled, with S)", "on_the_relaxed_bare_face": "each element's outermost atom lies at a depth of 0.0 Å for S, 1.3 Å for Tl and 1.4 Å for Bi", "note": "The lattice lengths are the unstrained crystal's, and the bare levels the strained film's.", "hse06_gap_eV": 0.23, "r2scan_rvv10_gap_without_spin_orbit_coupling_eV": 0.58, "spin_orbit_coupling_included": true, "bare_ionisation_energy_eV": 5.3, "bare_electron_affinity_eV": 5.06}, "fit": "1 cell of TlBiS₂(01-12) on 2 of Ge(100), with [2-1-10] along [01-1], in 32.0 Å² and 64 atoms; the film is strained by +3.6% and −2.4% in the plane and −0.5% along its normal", "values": {"valence_offset_eV": null, "conduction_offset_eV": null, "work_of_separation_J_per_m2": null, "shortest_distance_across_A": 2.3, "interface_dipole_eV": null, "alignment": null}, "standard_errors": {"valence_offset_eV": null, "conduction_offset_eV": null, "interface_dipole_eV": null}, "definitions": {"valence_offset_eV": "The film's valence edge less the substrate's.", "conduction_offset_eV": "The film's conduction edge less the substrate's.", "work_of_separation_J_per_m2": "The energy to part the interface into two relaxed slabs, with the film still strained.", "shortest_distance_across_A": "The shortest distance between an atom of the substrate and one of the film.", "interface_dipole_eV": "How far joining raises the film's levels against the substrate's, from where a common vacuum level puts them.", "standard_errors": "Rough allowances for tied endings, a field in a slab, charge in r²SCAN's bands or a semimetal's gap on the k-mesh. They aren't statistical, and leave out the method's own error."}, "search": ["Ge ends, before relaxing and in one cell of its face, in Ge, Ge at 1.4 Å, Ge at 2.8 Å", "TlBiS₂ ends, before relaxing and in one cell of its face, in S, TlBi at 1.6 Å (the cut goes through a plane of S₂, and leaves it partly filled, with S)", "the far face of Ge, away from the interface, is capped with hydrogen, which the count of atoms includes"], "other_endings": null, "bonding": "shortest distance across 2.30 Å (S–Ge, the film's atom first); contacts within 1.17 times their covalent radii and 0.7 Å of both atoms' shortest: S–Ge 3.1 per nm² at 2.30 Å", "structure": {"cell_A": [[0.0, 4.001, 0.0], [-8.002, 0.0, 0.0], [0.0, 0.0, 60.48]], "symbols": "Ge Ge Ge Ge Ge Ge Ge Ge Ge Ge Ge Ge Ge Ge Ge Ge H H Ge Ge Ge Ge Ge Ge Ge Ge Ge Ge Ge Ge Ge Ge Ge Ge H H S Tl Bi S S Tl Bi S S Tl Bi S S Tl Bi S S Tl Bi S S Tl Bi S S Tl Bi S", "substrate_atoms": 36, "positions_from_the_learned_potential_A": [[-4.0, 2.01, 7.77], [-4.0, 0.01, 9.15], [-2.0, 0.0, 10.55], [-2.0, 2.0, 11.98], [-4.0, 2.0, 13.39], [-4.0, 4.0, 14.81], [-2.0, 4.0, 16.22], [-2.0, 2.0, 17.64], [-4.0, 2.0, 19.05], [-4.0, 4.0, 20.46], [-2.0, 0.0, 21.88], [-2.0, 2.0, 23.29], [-3.99, 2.0, 24.79], [-3.94, 4.0, 26.27], [-1.85, 3.99, 27.64], [-1.39, 1.99, 29.11], [-2.81, 2.02, 6.82], [-5.19, 2.01, 6.83], [-8.0, 2.01, 7.77], [-8.0, 0.01, 9.15], [-6.0, 0.0, 10.55], [-6.0, 2.0, 11.98], [-0.0, 2.0, 13.39], [-0.0, 4.0, 14.81], [-6.0, 4.0, 16.22], [-6.0, 2.0, 17.64], [-8.0, 2.0, 19.05], [0.0, 0.0, 20.46], [-6.0, 0.0, 21.88], [-6.0, 2.0, 23.29], [-0.01, 2.0, 24.65], [-0.01, 0.0, 26.01], [-6.09, 4.0, 27.5], [-6.83, 1.99, 28.74], [-6.81, 2.02, 6.82], [-1.19, 2.01, 6.83], [-2.24, 2.0, 53.66], [-4.79, 2.0, 52.39], [-1.22, 0.0, 52.2], [-7.97, 2.0, 50.39], [-3.27, 4.0, 50.54], [-6.22, 4.0, 48.85], [-2.08, 2.0, 48.76], [-1.04, 4.0, 47.13], [-4.47, 1.99, 47.03], [-7.32, 1.99, 45.4], [-3.32, 4.0, 45.4], [-2.17, 2.0, 43.77], [-5.6, 4.0, 43.66], [-0.45, 4.0, 42.03], [-4.45, 2.0, 42.03], [-3.3, 4.0, 40.4], [-6.72, 1.99, 40.3], [-1.57, 1.99, 38.67], [-5.57, 4.0, 38.67], [-4.42, 2.0, 37.04], [-7.85, 4.0, 36.94], [-2.59, 3.99, 35.22], [-6.66, 2.0, 35.36], [-5.47, 3.99, 33.74], [-0.72, 1.99, 33.33], [-3.17, 0.0, 31.23], [-7.35, 4.0, 31.95], [-5.7, 2.0, 30.73]], "relaxed_positions_A": [[-4.0, 2.01, 7.77], [-4.0, 0.01, 9.15], [-2.0, 0.0, 10.55], [-2.0, 2.0, 11.98], [-4.0, 2.0, 13.39], [-4.0, 4.0, 14.81], [-2.0, 4.0, 16.22], [-2.0, 2.0, 17.64], [-4.0, 2.0, 19.05], [-4.0, 4.0, 20.46], [-2.0, 0.0, 21.88], [-2.0, 2.0, 23.29], [-3.99, 2.0, 24.79], [-3.94, 4.0, 26.27], [-1.86, 4.0, 27.66], [-1.38, 2.0, 29.14], [-2.81, 2.02, 6.82], [-5.19, 2.01, 6.83], [-8.0, 2.01, 7.77], [-8.0, 0.01, 9.15], [-6.0, 0.0, 10.55], [-6.0, 2.0, 11.98], [0.0, 2.0, 13.39], [0.0, 4.0, 14.81], [-6.0, 4.0, 16.22], [-6.0, 2.0, 17.64], [-8.0, 2.0, 19.05], [0.0, 0.0, 20.46], [-6.0, 0.0, 21.88], [-6.0, 2.0, 23.29], [-0.01, 2.0, 24.66], [-0.03, -0.0, 26.03], [-6.1, 4.0, 27.51], [-6.84, 2.0, 28.74], [-6.81, 2.02, 6.82], [-1.19, 2.01, 6.83], [-2.26, 2.0, 53.6], [-4.82, 2.0, 52.33], [-1.25, 0.0, 52.14], [-8.0, 2.0, 50.33], [-3.3, 4.0, 50.48], [-6.24, 4.0, 48.79], [-2.1, 2.0, 48.7], [-1.07, 4.0, 47.07], [-4.5, 2.0, 46.97], [-7.35, 2.0, 45.34], [-3.35, 4.0, 45.34], [-2.2, 2.0, 43.71], [-5.62, 4.0, 43.6], [-0.47, 4.0, 41.97], [-4.47, 2.0, 41.97], [-3.32, 4.0, 40.34], [-6.75, 2.0, 40.24], [-1.6, 2.0, 38.61], [-5.6, 4.0, 38.61], [-4.45, 2.0, 36.98], [-7.88, 4.0, 36.88], [-2.59, 4.0, 35.14], [-6.7, 2.0, 35.28], [-5.49, 4.0, 33.72], [-0.76, 2.0, 33.34], [-3.06, 0.01, 31.16], [-7.36, 4.0, 31.9], [-5.73, 2.0, 30.76]], "largest_force_eV_per_A": 0.055}, "notes_on_the_results": {"warnings": ["TlBiS₂'s bare levels, and so the dipole, are those of its partly filled plane, and may be far from a real surface's. So may the line-up, where the crystals hardly bond.", "Spin–orbit coupling may close or invert TlBiS₂'s gap, so its edges may be out by a few tenths of an eV.", "The joined cell has rearranged, moving an atom of Tl in TlBiS₂ by 2.3 Å, and another search could end elsewhere.", "Alone, the slab of Ge has rearranged, moving an atom of Ge by 1.3 Å, much as in the joined cell. Its bare levels are that slab's, and the work is measured against it.", "The comparison with measurements was made on an earlier build than this pair's runs, and wasn't repeated on theirs.", "The comparison with measurements had no search of the whole zone, and took every spin–orbit shift from r²SCAN, so it doesn't test how the edges of TlBiS₂ are found here."], "why_null": "Values of bare_ionisation_energy_eV, bare_electron_affinity_eV, work_of_separation_J_per_m2, interface_dipole_eV, other_endings, valence_offset_eV, conduction_offset_eV and alignment that aren't known to be sound are left out."}, "run_times": ["structure search with the learned potential PET-MAD and D3 (64 atoms): 143 s on 16 vCPUs (AMD EPYC).", "r²SCAN+rVV10 potentials and edges of a bulk crystal in our DFT code, 2 runs (2 to 4 atoms): 3 to 7 s each on 16 vCPUs (AMD EPYC, Intel Xeon).", "HSE06 band edges of a bulk crystal in our DFT code, 2 runs (2 to 4 atoms): 4 to 9 s each on 16 vCPUs (AMD EPYC, Intel Xeon).", "r²SCAN+rVV10 relaxation of a slab in our DFT code, 3 runs (28 to 64 atoms): 35 to 120 s each on 16 vCPUs (AMD EPYC).", "r²SCAN+rVV10 single point of a slab in our DFT code, 3 runs (28 to 64 atoms): 32 to 117 s each on 16 vCPUs (AMD EPYC).", "structure search with the learned potential PET-MAD and D3 (64 atoms): 139 s on 16 vCPUs (AMD EPYC).", "r²SCAN+rVV10 single point of a slab in our DFT code, 2 runs (64 atoms): 218 to 251 s each on 16 vCPUs (Intel Xeon).", "r²SCAN+rVV10 single point of a slab in our DFT code, 4 runs (28 to 36 atoms): 101 to 119 s each on 8 vCPUs (Intel Xeon).", "potentials and band edges of a bulk crystal in our DFT code, in r²SCAN+rVV10, 2 runs (2 to 4 atoms): 7 to 9 s each on 16 vCPUs (AMD EPYC, Intel Xeon).", "r²SCAN+rVV10 relaxation of a slab in our DFT code (64 atoms): 163 s on 16 vCPUs (Intel Xeon).", "r²SCAN+rVV10 relaxation of a slab in our DFT code, 2 runs (28 to 36 atoms): 70 to 80 s each on 8 vCPUs (Intel Xeon).", "HSE06 band edges of Ge, at listed points and over the zone, in our DFT code (2 atoms): 8 s on 16 vCPUs (AMD EPYC).", "HSE06 band edges of TlBiS₂, at listed points and over the zone, in our DFT code (4 atoms): 13 s on 16 vCPUs (AMD EPYC).", "HSE06 band edges of TlBiS₂ over the zone, without and with spin–orbit coupling, each started from r²SCAN, in our DFT code (4 atoms): 46 s on 16 vCPUs (Intel Xeon)."]}